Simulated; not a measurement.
{"property": "local vibrational modes of a defect", "host": "hafnon, HfSiO₄", "formula": "HfSiO4", "defect": "Al on a site of Si paired with a vacancy of O", "symbol": "Al_Si–v_O", "charge": "+1", "space_group_of_the_host": "I4_1/amd", "series": ["Local modes of Al on a site of Si paired with another defect, in hafnon, HfSiO₄", "Local modes of Al_Si–v_O in hafnon, HfSiO₄, by charge", "Local modes of Al_Si–v_O(+1) across hosts"], "method": "Every value is calculated by DFT, and not measured, in the plane-wave PAW program VASP 6.6.1, and is in the meta-GGA r²SCAN unless it's under another method's name. The cell has 96 sites, on the lattice of r²SCAN in our DFT code, with one mean-value k-point, a cutoff of 500 eV and the PAW files Al, Hf_sv_GW, O_GW_new and Si. Its charge has a uniform background, and its forces no correction for that. Each run began with a rough one in PBEsol, from neutral atoms, whose mismatch in charge can set off a BRMIX warning there. The form and spin that it starts from were the lowest at this charge in HSE06, in a search of many sites, shapes and spins in our DFT code, on an earlier build, in which this charge is stable for some Fermi levels. That leaves out states whose carrier spreads into the host's bands. Such a search misses a lower form in about 4% of cases. r²SCAN relaxed that start, and moved the light atom (Al#1) by ±0.02 Å along three axes. The other force constants began as the perfect supercell's in r²SCAN, with guessed springs for new bonds. Those that a local mode needs were then calculated, by further moves along it, until at least 95% of it lay along calculated moves. That analysis is by our own code. To compare methods, the screened hybrid HSE06 and the GGAs PBEsol and RPBE were each set to relax the defect in that cell, and to move it there along the highest of those modes, up to three (only the highest of a degenerate set), allowing for a small change in their shape. All keep that one lattice. Each method's own would change its values. There is no dispersion term, spin–orbit coupling, temperature or zero-point expansion of the lattice.", "lab_check": "For modes of heavier atoms, r²SCAN passed a check against 45 measured lines in semiconductors, with none in an oxide. It found no mode for one. Its harmonic values of the rest were 2.0% off on average and 9% at worst, and its changes between defects in one host were 8% off, with the right sign in 269 of the 270 that were over 3%. HSE06 was about 2% off, and PBEsol and RPBE 3 to 4% too low. Over both H and heavier atoms, 45 isotope shifts were 4.6% off. Most of the measured lines were read in abstracts, reviews and tables, and no mode in a gap of the host's bands was among them.", "known_error": "In 95 defects in oxides, nitrides and other crystals with wide gaps, a cell of about twice this size changed local modes by 0.5% on average and 2.6% at most, but for one that relaxed otherwise. A 2×2×2 k-mesh changed those of about 120 defects by 0.2% on average and 3% at most. Harder PAW files at 950 eV changed 115 defects' modes by 0.5% on average and 7% at most. Moving every atom changed three defects' by at most 0.2%. A mode near a band's edge can count as local in one cell and not in another, and one can be missed if it's weakly localised, above all in a gap, or if it lies mostly on a displaced neighbour. Under 1,000 cm⁻¹ HSE06's values, which come from its forces, are now and then rough. ", "definitions": "A local mode here lies outside the perfect crystal's phonon bands (over 1% above their top, or in a gap and 2.5% clear of them), and has at least 30% of its kinetic energy on the light atoms and their neighbours. The defect's other atoms may have modes of their own, which are given apart, and only where they were calculated and lie over 2% above the bands. The point group is that of the atoms within about 3 Å of the defect, to 0.05 Å. Modes that it makes degenerate are given as one, at their mean, since the cell's shape and its k-points can split them, and can lower the point group too. Wavenumbers are harmonic unless they're called anharmonic, and are for each element's commonest isotope. Whether a mode shows in infrared absorption or Raman scattering isn't calculated. A light atom's force constants and own wavenumbers are with every other atom held, along its three principal axes, and aren't lines of a spectrum. Its quartiles are those of the wavenumbers among which its kinetic energy along that axis is shared once all atoms move. Inside the host's bands these are rough, since they rest mostly on the perfect crystal's force constants, and are no sharp lines. A small v is a vacancy.", "notes": ["PBEsol has no values, as by our test it relaxed to another structure, or put the unpaired electrons elsewhere."], "structure_in_r²SCAN": {"shape": "One Al lies 0.90 Å from a 4-fold site of Si, with 4 O at 1.70 to 2.01 Å. A 3-fold site of O is empty, 2.51 Å from the Al.", "point_group": "Cs", "atoms_Å": {"Al#1": "0.000 0.000 0.000", "O#2": "0.000 -0.431 1.649", "O#3": "1.274 0.912 -0.688", "O#4": "-1.274 0.911 -0.689", "O#5": "0.001 -1.099 -1.680"}, "largest_force_left_eV/Å": 0.006}, "electrons_in_r²SCAN": {"net_spin_μB": 0, "least_gap_within_one_spin_at_the_k_point_eV": 4.61, "energies_of_other_net_spins_above_it_unrelaxed_eV": {"2 μB": 4.75}}, "top_of_the_host's_phonon_bands_in_r²SCAN": "1117 cm⁻¹, from the force constants of a perfect cell of 180 sites. Those lack the long-range field of the longest longitudinal optical waves, which may lie higher, or in a gap. Without that field a gap among the optical bands can also close, and a mode in it then isn't listed.", "local_modes": [{"r²SCAN_wavenumber_cm⁻¹": 851, "degeneracy": 1, "lies": "in the gap between the host's phonon bands, from 681 to 877 cm⁻¹", "shares_of_its_kinetic_energy": {"O#3": 0.35, "O#4": 0.22, "Al#1": 0.2}, "moves_for_a_longest_of_1": {"Al#1": "-0.58 0.00 -0.06", "O#2": "-0.01 -0.05 0.17", "O#3": "0.84 0.42 -0.34", "O#4": "0.64 -0.37 0.26", "O#5": "-0.03 0.03 -0.03"}, "changes_of_bonds_with_those_moves": {"Al#1–O#2": 0.23, "Al#1–O#3": 1.39, "Al#1–O#4": -1.23}, "by_method_cm⁻¹": {"r²SCAN": 851, "HSE06": 848, "RPBE": 838}, "methods'_range_as_%_of_their_mean": 1.5}, {"r²SCAN_wavenumber_cm⁻¹": 850, "degeneracy": 1, "lies": "in the gap between the host's phonon bands, from 681 to 877 cm⁻¹", "motion": "It's mostly a motion of other atoms, with under a tenth of its kinetic energy on Al#1.", "shares_of_its_kinetic_energy": {"O#2": 0.43, "O#4": 0.24, "O#3": 0.11, "Al#1": 0.07, "O#5": 0.03}, "moves_for_a_longest_of_1": {"Al#1": "0.08 0.00 -0.31", "O#2": "0.00 -0.27 0.96", "O#3": "0.45 0.10 -0.17", "O#4": "-0.66 0.21 -0.26", "O#5": "0.00 0.17 -0.19"}, "changes_of_bonds_with_those_moves": {"Al#1–O#2": 1.3, "Al#1–O#3": 0.28, "Al#1–O#4": 0.65, "Al#1–O#5": -0.2}, "by_method_cm⁻¹": {"r²SCAN": 850, "HSE06": 847, "RPBE": 848}, "methods'_range_as_%_of_their_mean": 0.4}], "light_atoms_in_r²SCAN": [{"atom": "Al#1", "neighbours_Å": {"O#2": 1.704, "O#3": 1.711, "O#4": 1.711, "O#5": 2.008}, "principal_axes": [{"axis": "0.00 -0.48 0.88", "force_constant_eV/Å²": 47.8, "own_wavenumber_cm⁻¹": 694, "quartiles_cm⁻¹": [400, 560, 920]}, {"axis": "1.00 0.00 0.00", "force_constant_eV/Å²": 27.1, "own_wavenumber_cm⁻¹": 522, "quartiles_cm⁻¹": [300, 380, 680]}, {"axis": "0.00 0.88 0.48", "force_constant_eV/Å²": 11.5, "own_wavenumber_cm⁻¹": 341, "quartiles_cm⁻¹": [190, 250, 380]}]}], "bonds_by_method_Å": {"mean from Al#1 to O#2, O#3 and O#4": {"r²SCAN": 1.709, "HSE06": 1.709, "RPBE": 1.714}}, "host_crystal": {"primitive_cell_Å": ["3.2906 3.2906 2.9854", "-3.2906 -3.2906 2.9854", "3.2906 -3.2906 -2.9854"], "supercell_matrices": {"96 sites": [[-2, 0, 0], [0, 0, -2], [-2, -2, -2]]}}, "run_times": ["r²SCAN relaxation, force constants and local modes, in VASP, in the small cell (95 atoms): 2,718 s on 16 vCPUs (AMD EPYC).", "HSE06 relaxation and displacements, in VASP, in the small cell (95 atoms): 5,274 s on 32 vCPUs (AMD EPYC).", "PBEsol relaxation and displacements, in VASP, in the small cell (95 atoms): 2,085 s on 16 vCPUs (AMD EPYC).", "RPBE relaxation and displacements, in VASP, in the small cell (95 atoms): 1,061 s on 16 vCPUs (Intel Xeon).", "r²SCAN single point at another spin, in VASP, in the small cell (95 atoms): 279 s on 16 vCPUs (Intel Xeon)."]}